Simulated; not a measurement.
{"formula": "Cs6OTe2", "space_group": "Fm-3m", "property": "Bader charges", "method": {"name": "r²SCAN+rVV10, with Bader's analysis of the density", "program": "our DFT code", "known_error": "In our tests on over 100 crystals, our DFT code's and VASP's mean charges of an element differed by 0.01 e in the median, and by about 0.3 e at most, in perchlorates, where our DFT code's match a calculation with all the electrons."}, "notes": ["A Bader charge is not an oxidation state: in a salt it's usually smaller, and in an alloy it also counts how the atoms share the space.", "Our own script averages the atoms' charges, and gives any maximum of the density on a bond between two like atoms of a non-metal or metalloid to those atoms.", "The values leave out spin–orbit coupling.", "The remaining notes are on the crystal's structure and ground state.", "The gap in r²SCAN+rVV10 is typically 20 to 30% too narrow, by our tests.", "With spin–orbit coupling a gap in r²SCAN+rVV10 is usually too narrow, so it needn't be nearer the real one than the gap without."], "structure": {"cell": {"a": 11.398}, "sites": [["Cs", "24e", 0.2432, 0, 0], ["O", "4a", 0, 0, 0], ["Te", "8c", 0.25, 0.25, 0.25]], "relaxed_in": "r²SCAN+rVV10", "starting_structure": "a guess, made by putting other elements into another crystal's structure, and relaxing or resizing it with learned potentials"}, "values": {"mean_charges_e": {"Cs": 0.72, "O": -1.41, "Te": -1.46}, "mean_basin_volumes_Å3": {"Cs": 38.4, "O": 16.8, "Te": 61.4}}, "ground_state": {"method": "r²SCAN+rVV10", "program": "our DFT code", "energy_above_hull_meV_per_atom": 0, "magnetic_order": "none"}, "run_times": {"this_property": ["Our DFT code, r²SCAN+rVV10 single point with Bader charges (9 atoms, 5×5×5 k-mesh): 29 s on 4 vCPUs (Intel Xeon)."]}}